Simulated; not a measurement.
{"series": "The ideal strength of diamond-cubic crystals in shear on (0 0 1) along [1 0 0]", "what_changes": "the crystal", "about": "These values are gathered from the members' own records, and the series may have further members that aren't given here. A pair of members is compared in the methods that have both. The methods disagree on it if two put it in opposite orders, each by more than any stated margin, and it's otherwise too close to tell if one is within that margin. Signs are counted likewise. A percentage is null where the mean size is within the margin. Agreement between methods doesn't show that they're right.", "quantities": [{"quantity": "the peak stress, in GPa", "methods_and_checks": ["The ideal strength is the first peak of the true stress against the engineering strain, along a path that keeps the cell's periodicity and the symmetry that the load leaves. It is an upper bound for a crystal with no defects, and real ones usually fail far below it. Each functional followed its own path in VASP 6.6.1 (a patched build), but any value of HSE06's is an estimate from a single point. On the cases calculated so far, the main method missed its check against published measurements, most of them taken from abstracts or at second hand: a crystal's lowest limit in shear differed from the stress at an indenter's first pop-in by 38% (1.9 GPa) at the median of 22 crystals, and was the higher in 12, and the order was right in 83% of the pairs whose measurements differ by over 30%."], "members": [{"member": "diamond-cubic C", "note": "In r²SCAN the path becomes unstable at very roughly 28.2% strain and 128.5 GPa, which is 96% of its highest stress, by a long elastic wave that runs along about (0, -1, 0) in x, y and z and moves the atoms along (-0.7, 0, -0.7). The tests place it only between 128.2 and 133.5 GPa. Beyond that the crystal would leave this path. It may fail there, or turn into a less symmetric form that carries more, which wasn't followed.", "r2SCAN": 134.4, "PBEsol": 136.7, "RPBE": 123.1, "HSE06": 146.7}, {"member": "diamond-cubic Si", "note": "In r²SCAN the path becomes unstable at about 24.3% strain and 14.8 GPa, which is 99% of its highest stress, by a long elastic wave that runs along about (-1, 0, 0.3) in x, y and z and moves the atoms along (0.1, 0, 1). Beyond that the crystal would leave this path. It may fail there, or turn into a less symmetric form that carries more, which wasn't followed.", "r2SCAN": 14.9, "PBEsol": 11.0, "RPBE": 12.9, "HSE06": 17.3}, {"member": "diamond-cubic Ge", "note": "HSE06's estimate is rough, since on its coarser k-mesh the same estimate of r²SCAN's own stress is 20% off.", "r2SCAN": 10.8, "PBEsol": 8.45, "RPBE": 8.33, "HSE06": 10.7}], "agreement": {"margin": 0.2, "all methods": {"on_each_member's_sign": {"agree": 3, "disagree": 0}, "on_each_pair's_order": {"agree": 3, "disagree": 0}}, "PBEsol against r2SCAN": {"on_each_member's_sign": {"agree": 3, "disagree": 0}, "on_each_pair's_order": {"agree": 3, "disagree": 0}, "mean_difference": -1.32, "mean_absolute_difference_as_percent_of_the_mean_size": 5.3, "mean_absolute_difference_in_changes_between_members_as_percent_of_their_mean_size": 5.0}, "RPBE against r2SCAN": {"on_each_member's_sign": {"agree": 3, "disagree": 0}, "on_each_pair's_order": {"agree": 3, "disagree": 0}, "mean_difference": -5.26, "mean_absolute_difference_as_percent_of_the_mean_size": 9.9, "mean_absolute_difference_in_changes_between_members_as_percent_of_their_mean_size": 7.5}, "HSE06 against r2SCAN": {"on_each_member's_sign": {"agree": 3, "disagree": 0}, "on_each_pair's_order": {"agree": 3, "disagree": 0}, "mean_difference": 4.87, "mean_absolute_difference_as_percent_of_the_mean_size": 9.2, "mean_absolute_difference_in_changes_between_members_as_percent_of_their_mean_size": 10.0}}}, {"quantity": "the strain at the peak, in per cent", "methods_and_checks": ["The ideal strength is the first peak of the true stress against the engineering strain, along a path that keeps the cell's periodicity and the symmetry that the load leaves. It is an upper bound for a crystal with no defects, and real ones usually fail far below it. Each functional followed its own path in VASP 6.6.1 (a patched build), but any value of HSE06's is an estimate from a single point. On the cases calculated so far, the main method missed its check against published measurements, most of them taken from abstracts or at second hand: a crystal's lowest limit in shear differed from the stress at an indenter's first pop-in by 38% (1.9 GPa) at the median of 22 crystals, and was the higher in 12, and the order was right in 83% of the pairs whose measurements differ by over 30%."], "members": [{"member": "diamond-cubic C", "note": "In r²SCAN the path becomes unstable at very roughly 28.2% strain and 128.5 GPa, which is 96% of its highest stress, by a long elastic wave that runs along about (0, -1, 0) in x, y and z and moves the atoms along (-0.7, 0, -0.7). The tests place it only between 128.2 and 133.5 GPa. Beyond that the crystal would leave this path. It may fail there, or turn into a less symmetric form that carries more, which wasn't followed.", "r2SCAN": 35.0, "PBEsol": 35.0, "RPBE": 35.0}, {"member": "diamond-cubic Si", "note": "In r²SCAN the path becomes unstable at about 24.3% strain and 14.8 GPa, which is 99% of its highest stress, by a long elastic wave that runs along about (-1, 0, 0.3) in x, y and z and moves the atoms along (0.1, 0, 1). Beyond that the crystal would leave this path. It may fail there, or turn into a less symmetric form that carries more, which wasn't followed.", "r2SCAN": 25.6, "PBEsol": 22.3, "RPBE": 24.5}, {"member": "diamond-cubic Ge", "note": "HSE06's estimate is rough, since on its coarser k-mesh the same estimate of r²SCAN's own stress is 20% off.", "r2SCAN": 23.6, "PBEsol": 21.0, "RPBE": 22.2}], "agreement": {"margin": 2.0, "all methods": {"on_each_member's_sign": {"agree": 3, "disagree": 0}, "on_each_pair's_order": {"agree": 2, "disagree": 0, "too_close_to_tell": 1}}, "PBEsol against r2SCAN": {"on_each_member's_sign": {"agree": 3, "disagree": 0}, "on_each_pair's_order": {"agree": 2, "disagree": 0, "too_close_to_tell": 1}, "mean_difference": -1.97, "mean_absolute_difference_as_percent_of_the_mean_size": 7.0, "mean_absolute_difference_in_changes_between_members_as_percent_of_their_mean_size": 28.9}, "RPBE against r2SCAN": {"on_each_member's_sign": {"agree": 3, "disagree": 0}, "on_each_pair's_order": {"agree": 2, "disagree": 0, "too_close_to_tell": 1}, "mean_difference": -0.833, "mean_absolute_difference_as_percent_of_the_mean_size": 3.0, "mean_absolute_difference_in_changes_between_members_as_percent_of_their_mean_size": 12.3}}}]}